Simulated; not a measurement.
{"film": "amorphous InGaZnO₄ (cooled at 270 K/ps)", "defect": "one H in an oxygen vacancy", "series": "Single H atoms in oxygen vacancies in amorphous InGaZnO₄ (cooled at 270 K/ps), from site to site", "method": "Plane-wave PAW DFT in our DFT code, at the one k-point (¼, ¼, ¼) and at the film's own fixed lattice. r²SCAN found the structures, with the middle of a smooth cutoff at 330 eV in the searches and then at 540 eV. HSE06, DD-PBE0 and HISS are single points at those structures, at 510 eV. DD-PBE0 has 1/ε∞ = 0.279 of exact exchange, by the film's calculated ε∞, and HISS is a double range-separated hybrid. An even number of electrons was relaxed without spin, and then tested for a lower magnetic state in r²SCAN, but in the hybrids only at saddles with a narrow gap. \"HSE06, relaxed\" is no single point, but has each structure converged again in HSE06. At each charge DFT relaxed starting structures about the site, and for a full shell that stayed there a learned potential proposed more. The lowest form at the site was taken, which needn't be the lowest in the cell. Where hops were searched, it then settled, step by step, into any lower minimum that it reaches with its electrons kept, either over less than 0.2 eV or, if that minimum is no hop away, by a way no higher than its lowest hop. Values are for the settled form unless they say otherwise. Only forms with the H on metal were searched, and a hydroxyl beside trapped electrons may lie lower. Further electrons count as the defect's if a metal within 4.2 Å of the H has a good share of them, so their trap may be a new bond beside it. Some starts at −1 moved metals or an O by 1 to 3 Å to make room for one, and how fast such a form arises is unknown. The learned potential followed up only the first round of those starts, and only where that gave a new or lower form. A hop moves an O or H by over 1.5 Å to another site, or changes what an H is bonded to. It keeps any trapped electrons at every minimum and saddle on its way, and in r²SCAN has a barrier back of at least 0.15 eV. Its barrier is r²SCAN's highest saddle over the start, with no zero-point energy or correction for images. Where it has several, those within 0.1 eV of that one were tested too, and some lower ones, as where its prefactor is large. Its rate adds the waiting time over any of them that lengthens the wait by a quarter or more in some method. An untested one may still be the slowest. A rate is along that one way, and counts no time in any minimum but the start. A hop's end may fall further. A single hop may be undone, so these aren't the activation energies of diffusion. Climbing-image nudged elastic bands (NEBs) ran towards the likeliest neighbouring minima. A saddle was sought at each hump, and any that converged was relaxed down both sides, until saddles, or NEBs with no hump, joined the two ends, or a few rounds had run. The lowest hops found are given, with each sort of end in turn. Rates are from harmonic transition-state theory with quantum modes and no thermal expansion, times Skodje and Truhlar's tunnelling factor for a parabolic barrier. A prefactor is one saddle's rate divided by exp(−barrier/kT), so it includes the zero-point energy, which the barrier leaves out. Every method's rate has r²SCAN's prefactor, in which any other mode within 15 cm⁻¹ of zero counts as 15. The modes are the whole cell's, at the lower cutoff. Structures and charges are r²SCAN's. In, Ga and Zn count as bonded to O within 2.65, 2.35 and 2.5 Å, and to H within 2.45, 2.2 and 2.25. A bond to O is broken or made if it passes that by 0.15 Å on both sides. Coordinates are in Å from the O, the vacant site, the H or the middle of two H.", "film's_making": "The film is modelled by 8 cubic, periodic and stoichiometric cells of 168 atoms, with no surface and no hydrogen of their own. A learned potential cooled each from a melt, at 270 K/ps from 1,900 to 700 K, at no pressure. r²SCAN relaxed the cells to zero pressure, though a cube keeps a shear stress of about 1 GPa, and aged them: it put a vacancy (neutral, and +2) or a proton at each O, or a hydride beside each metal atom, relaxed, undid that and relaxed again, and kept any form that was over 0.04 eV lower with no O–O or metal–metal bond. A wider search can still find lower ones. A sputtered or ALD film isn't made so, and its structure may differ.", "known_errors": "At 34 sites r²SCAN's search was repeated with twice the effort and another seed. Of their 50 lowest barriers, 37 stayed within 0.05 eV. The rest moved by a median of 24%, and three several-fold, mostly as the defect began in another form. At the full cutoff and with opposite finite differences, 12 hops' r²SCAN prefactors moved by 0.08 of a decade (root mean square; 20%), but the harmonic approximation itself wasn't tested. Converged again in cells eight times as large, in r²SCAN at the lower cutoff, 61 barriers moved by 0.10 eV (root mean square; 12% of their mean), and most where the defect rearranges the film widely. Nine more had saddles whose filled level lay over r²SCAN's conduction edge or within 0.3 eV of it, and at least four of those ionised. Even with their electrons kept at the defect, the nine fell by 25% on average (17% in HSE06 at those structures), and two by over 75%. At the same structures, 31 r²SCAN barriers differed in VASP by 0.05 eV (root mean square; 6%). Against the RPA at the same structures, 36 barriers of defects with H were on average 12% lower in r²SCAN, and 7 to 8% in HSE06 and DD-PBE0, while HISS's scattered by 12%. For 24 of bare vacancies, the root mean square difference was 5% in HSE06 and DD-PBE0, 10% in r²SCAN and 14% in HISS.", "lab_check": "We found no measured barrier or rate that is known to be this defect's, so these values are unchecked. Models of films' anneals and transistors' drift that were built on like calculations have missed their tests against measurements.", "cell": {"atoms": "In24 Ga24 Zn24 O96", "side_Å": 12.96, "film's_density_g/cm³": 5.75}, "site": "cell 8, site 107 (GaZn3), an O that was chosen at random, apart from its cell's others", "charges": [{"charge": "+1", "start": {"vacant_O_site_in_the_perfect_film": {"its_metals_(and_how_many_O_each_has)": "Ga at 1.89 Å (4 O), Zn at 2.04 Å (4 O), Zn at 2.04 Å (4 O), Zn at 2.10 Å (4 O)", "Bader_charge_e": -1.3, "electron's_potential_energy_over_the_mean_at_O_eV": 0.13}, "hydrogen_is": "H on metal", "hydrogen": [{"nearest_O_Å": 2.521, "its_metals": "Ga at 1.64 Å (3 O), Zn at 1.86 Å (3 O)", "Bader_charge_e": -0.48}]}, "search": "36 relaxations at neighbouring places, 20 NEBs and 23 saddles", "ionising": "It can give electrons to the conduction band, as it becomes a hydroxyl. That is only an upper bound, and has no rate, since the band lies well over its true edge at this k-point.", "hops": [{"hop": "H moves among the metals", "saddles_on_the_way": 1, "H_moves_Å": [2.67], "film's_change": {"furthest_move": "Zn by 1.45 Å", "move_over_0.5_Å": "1 Zn and 7 O", "bonds_broken": "1 Ga–O and 4 Zn–O", "bonds_made": "1 Ga–O and 1 Zn–O"}, "saddle": {"its_unstable_mode_moves_most": "Zn", "hydrogen": [{"nearest_O_Å": 2.434, "its_metals": "Ga at 1.77 Å (3 O), Zn at 1.88 Å (3 O)", "Bader_charge_e": -0.47}], "imaginary_wavenumber_cm⁻¹": 76}, "end": {"hydrogen_is": "H on metal", "hydrogen": [{"nearest_O_Å": 2.646, "its_metals": "Zn at 1.63 Å (3 O), Zn at 1.64 Å (3 O)", "Bader_charge_e": -0.43}]}, "end_over_the_start_eV": {"r²SCAN": 0.06, "HSE06": 0.2, "DD-PBE0": 0.24, "HISS": 0.36, "HSE06, relaxed": 0.2}, "barrier_eV": {"r²SCAN": 0.5, "HSE06": 0.56, "DD-PBE0": 0.59, "HISS": 0.73, "HSE06, relaxed": 0.58}, "barrier's_range_across_methods": {"eV": 0.22, "percent_of_their_mean": 38}, "zero-point_change_eV": -0.07, "rates": {"100 °C": {"prefactor_THz": 26.0, "log10_of_the_rate_per_second": {"r²SCAN": 6.6, "HSE06": 5.8, "DD-PBE0": 5.4, "HISS": 3.6, "HSE06, relaxed": 5.6}, "range_in_decades": 3.0, "H's_rate_over_D's": 1.2}, "250 °C": {"prefactor_THz": 18.0, "log10_of_the_rate_per_second": {"r²SCAN": 8.4, "HSE06": 7.9, "DD-PBE0": 7.6, "HISS": 6.2, "HSE06, relaxed": 7.7}, "range_in_decades": 2.2, "H's_rate_over_D's": 1.1}, "400 °C": {"prefactor_THz": 15.0, "log10_of_the_rate_per_second": {"r²SCAN": 9.4, "HSE06": 9.0, "DD-PBE0": 8.8, "HISS": 7.7, "HSE06, relaxed": 8.9}, "range_in_decades": 1.7, "H's_rate_over_D's": 1.1}}}, {"hop": "from H on metal to a hydroxyl", "saddles_on_the_way": 1, "H_moves_Å": [2.35], "film's_change": {"furthest_move": "Zn by 0.58 Å", "move_over_0.5_Å": "1 Zn"}, "saddle": {"its_unstable_mode_moves_most": "H", "hydrogen": [{"nearest_O_Å": 1.31, "next_O_Å": 2.71, "between_those_O_Å": 3.58, "nearest_O's_metals": "Zn at 1.93 Å (3 O), In at 2.20 Å (6 O), In at 2.22 Å (5 O)", "its_metals": "Ga at 1.92 Å (3 O), Zn at 2.04 Å (3 O)", "Bader_charge_e": 0.09}], "imaginary_wavenumber_cm⁻¹": 1423}, "end": {"hydrogen_is": "a hydroxyl", "hydrogen": [{"nearest_O_Å": 0.97, "next_O_Å": 2.61, "between_those_O_Å": 3.03, "nearest_O's_metals": "Zn at 2.07 Å (3 O), In at 2.22 Å (6 O), In at 2.28 Å (5 O)", "Bader_charge_e": 0.55}], "trapped_electrons": {"of_the_highest_filled_level": "Zn with 3 O has 18% (and gains 0.46 e), Ga with 3 O has 17% (and gains 0.59 e), Zn with 4 O has 4% (and gains 0.06 e)", "closest_of_those_metals": "Zn–Ga at 2.48 Å, against 3.14 in the perfect film"}}, "end_over_the_start_eV": {"r²SCAN": 0.45, "HSE06": 0.5, "DD-PBE0": 0.55, "HISS": 0.78, "HSE06, relaxed": 0.51}, "barrier's_range_across_methods": {"eV": 0.46, "percent_of_their_mean": 30}, "zero-point_change_eV": -0.12, "rates": {"100 °C": {"prefactor_THz": 2700.0, "log10_of_the_rate_per_second": {"r²SCAN": -2.7, "HSE06": -4.2, "DD-PBE0": -5.2, "HISS": -8.9, "HSE06, relaxed": -4.2}, "range_in_decades": 6.2, "H's_rate_over_D's": 6.4}, "250 °C": {"prefactor_THz": 460.0, "log10_of_the_rate_per_second": {"r²SCAN": 1.7, "HSE06": 0.7, "DD-PBE0": 0.0, "HISS": -2.7, "HSE06, relaxed": 0.6}, "range_in_decades": 4.4, "H's_rate_over_D's": 2.5}, "400 °C": {"prefactor_THz": 250.0, "log10_of_the_rate_per_second": {"r²SCAN": 4.4, "HSE06": 3.5, "DD-PBE0": 3.0, "HISS": 0.9, "HSE06, relaxed": 3.5}, "range_in_decades": 3.4, "H's_rate_over_D's": 2.0}}}, {"hop": "from H on metal to a hydroxyl", "saddles_on_the_way": 1, "H_moves_Å": [2.29], "film's_change": {"furthest_move": "Zn by 1.64 Å", "move_over_0.5_Å": "3 Zn, 1 Ga and 3 O", "bonds_broken": "1 Ga–O and 5 Zn–O", "bonds_made": "1 Ga–O and 2 Zn–O"}, "saddle": {"its_unstable_mode_moves_most": "H", "hydrogen": [{"nearest_O_Å": 1.369, "next_O_Å": 2.62, "between_those_O_Å": 2.75, "nearest_O's_metals": "Ga at 1.87 Å (4 O), Ga at 2.06 Å (5 O), Zn at 2.08 Å (4 O)", "its_metals": "Zn at 1.86 Å (3 O), Zn at 1.95 Å (3 O)", "Bader_charge_e": 0.02}], "imaginary_wavenumber_cm⁻¹": 1287}, "end": {"hydrogen_is": "a hydroxyl", "hydrogen": [{"nearest_O_Å": 0.967, "next_O_Å": 2.45, "between_those_O_Å": 2.61, "nearest_O's_metals": "Ga at 1.89 Å (4 O), Ga at 2.11 Å (5 O), Zn at 2.50 Å (4 O)", "Bader_charge_e": 0.59}], "trapped_electrons": {"of_the_highest_filled_level": "Ga with 3 O has 17% (and gains 0.60 e), Zn with 3 O has 14% (and gains 0.35 e), Zn with 4 O has 5% (and gains 0.07 e)", "closest_of_those_metals": "Ga–Zn at 2.54 Å, against 3.14 in the perfect film"}}, "end_over_the_start_eV": {"r²SCAN": 0.6, "HSE06": 0.79, "DD-PBE0": 0.87, "HISS": 1.12, "HSE06, relaxed": 0.76}, "barrier_eV": {"r²SCAN": 1.47, "HSE06": 1.63, "DD-PBE0": 1.72, "HISS": 2.05, "HSE06, relaxed": 1.63}, "barrier's_range_across_methods": {"eV": 0.59, "percent_of_their_mean": 35}, "zero-point_change_eV": -0.13, "rates": {"100 °C": {"prefactor_THz": 2000.0, "log10_of_the_rate_per_second": {"r²SCAN": -4.5, "HSE06": -6.7, "DD-PBE0": -7.9, "HISS": -12.4, "HSE06, relaxed": -6.7}, "range_in_decades": 7.9, "H's_rate_over_D's": 4.3}, "250 °C": {"prefactor_THz": 470.0, "log10_of_the_rate_per_second": {"r²SCAN": 0.6, "HSE06": -1.0, "DD-PBE0": -1.9, "HISS": -5.1, "HSE06, relaxed": -1.0}, "range_in_decades": 5.7, "H's_rate_over_D's": 2.3}, "400 °C": {"prefactor_THz": 270.0, "log10_of_the_rate_per_second": {"r²SCAN": 3.5, "HSE06": 2.2, "DD-PBE0": 1.6, "HISS": -0.9, "HSE06, relaxed": 2.2}, "range_in_decades": 4.4, "H's_rate_over_D's": 1.9}}, "notes": ["At the end, in r²SCAN, the highest filled level lies over the conduction edge or within 0.3 eV of it, so in a larger cell the band may take its electrons."]}]}], "note_on_the_runs": "A run of rough relaxations has up to four, with the time of all and the steps of the longest.", "run_times": ["rough r²SCAN relaxations of a search, in our DFT code, 9 runs (168 atoms): 344 to 571 s each on 8 vCPUs (AMD EPYC, Intel Xeon).", "rough r²SCAN bands, with their saddles and descents, in our DFT code, 20 runs (168 atoms): 212 to 1,383 s each on 8 vCPUs (AMD EPYC, Intel Xeon).", "r²SCAN saddle search and single point, in our DFT code, 4 runs (168 atoms): 259 to 382 s each on 8 vCPUs (AMD EPYC).", "single points in HSE06, DD-PBE0, HISS, with the search for lower states, in our DFT code, 6 runs (168 atoms): 38 to 104 s each on one H200.", "HSE06 saddle search and single point, in our DFT code, 3 runs (168 atoms): 29 to 30 s each on one H200.", "r²SCAN relaxation and single point, in our DFT code, 3 runs (168 atoms): 232 to 308 s each on 8 vCPUs (AMD EPYC).", "HSE06 relaxation and single point, in our DFT code, 3 runs (168 atoms): 22 to 32 s each on one H200.", "the whole cell's rough r²SCAN force constants, by finite differences, in our DFT code, 4 runs (168 atoms): 170 to 204 s each on one H200."]}